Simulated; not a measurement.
{"formula": "Y3Ni8Ir", "space_group": "R-3m", "property": "orbital make-up of the electronic states", "method": {"name": "r²SCAN, with Löwdin's projections of the states", "program": "our DFT code", "known_error": "In our tests on 61 crystals, our DFT code and VASP agreed within 0.05 eV on a centre and 1 point on a share nine times in ten, but another choice of orbitals often changes a share by 10 to 60% of itself, and typically moves a centre by 0.1 eV, or by 0.3 for an early metal's d and 0.7 for a metal's p."}, "notes": ["Our DFT code projects the states on free atoms' orbitals, made orthogonal by Löwdin's method, and our own script averages over energy, so counts and shares are approximate.", "A shell's centre is the mean energy of the middle 80% of its filled states, over all its element's atoms, and its marks are the means around their 10% and 90% points. Its count includes its share of the bonds, so a formally empty shell has one too.", "Energies are from the Fermi level, and states are counted down to −12 eV, or −17 for Y 4d. A shell may have gaps between its marks, so its centre is a mean and needn't be a level. Weight in a distant band can pull a mark far out, and the centre too.", "Densities of states are of both spins, and are converged to about 5%, except beside narrow peaks and in dips. Those at the Fermi level are averaged over about 0.1 eV, so beside a steep edge they take in its tail.", "The rest of the states lies in shells that aren't named, such as most elements' outer s, or in no orbital, as between the atoms. Most metals' empty p shells aren't projected on, so their neighbours' counts and shares take in part of that weight.", "The d shell of Y is wide enough to take in part of the neighbours' states, so its weight in the filled states and at the Fermi level can be too high.", "These states are calculated without spin–orbit coupling, which would split Ir 5d."], "caution": "The crystal's structure or ground state is in some doubt; see the notes after the results.", "values": {"filled_shells": {"Y 4d": {"electrons_per_atom": 2.3, "centre_eV": -2.79, "lower_mark_eV": -4.9, "upper_mark_eV": -0.8}, "Ni 3d": {"electrons_per_atom": 8.8, "centre_eV": -1.95, "lower_mark_eV": -3.5, "upper_mark_eV": -0.6}, "Ir 5d": {"electrons_per_atom": 8.1, "centre_eV": -3.02, "lower_mark_eV": -4.4, "upper_mark_eV": -0.9}}, "states_at_the_fermi_level_per_eV_per_atom": 0.75, "mean_states_per_eV_per_atom_in_ranges_from_the_fermi_level": {"−1.5 to 0 eV": 1.73, "−0.3 to 0 eV": 0.8, "0 to 0.3 eV": 0.81, "0 to 1.5 eV": 0.63}, "shares_at_the_fermi_level_percent": {"Ni 3d": 66, "Y 4d": 13, "Ir 5d": 5, "the rest": 16}, "states_at_the_fermi_level_per_eV_per_atom_of_its_element": {"Y 4d": 0.4, "Ni 3d": 0.74, "Ir 5d": 0.46}}, "structure": {"cell": {"a": 4.935, "c": 24.754}, "sites": [["Y", "3a", 0, 0, 0], ["Y", "6c", 0, 0, 0.1379], ["Ni", "6c", 0, 0, 0.3333], ["Ni", "18h", 0.1656, 0.8344, 0.2544], ["Ir", "3b", 0, 0, 0.5]], "relaxed_in": "r²SCAN", "starting_structure": "a guess, made by putting other elements into another crystal's structure, and relaxing or resizing it with learned potentials"}, "ground_state": {"method": "r²SCAN", "program": "our DFT code", "energy_above_hull_meV_per_atom": 0, "magnetic_order": "ferromagnetic", "kind_of_order_is_decided_in_this_method": false}, "notes_on_the_results": {"notes": ["Within 1.5 eV of the Fermi level the density of states, per eV and atom and averaged over about 0.1 eV, is highest (2.75) at −1.05 eV. Within 1.5 eV of the Fermi level it is lowest (0.33) at +0.50 eV.", "The remaining notes are on the crystal's structure and ground state.", "The magnetic order is undecided, since the lowest states are too close to rank with confidence. DFT often gives a metal weak moments that the real one lacks, so this one's may not be real."]}, "run_times": {"this_property": ["Our DFT code, r²SCAN single point with density of states (12 atoms, 9×9×9 k-mesh, 16×16×16 k-mesh for the density of states, spin-polarised): 1.9 min on 16 vCPUs (AMD EPYC)."]}}